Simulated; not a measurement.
{"reaction": "Zn(C2H5)2 + SiH2Cl2 → Zn(SiHCl2)(C2H5) + C2H6", "what": "Silylation in the gas: the SiHCl2 of SiH2Cl2 takes the place of C2H5 on Zn, and that leaves with its H.", "about": "One reaction of two uncharged molecules in the gas. The first is a precursor for atomic layer or chemical vapour deposition, a fragment of one or the product of its earlier exchanges, and the other a co-reactant, etchant, by-product or radical that it may meet. Such reactions run where doses overlap, and are only analogues of those on a surface. The reaction was listed by rule, so the same pair may react faster in another way, and its molecules may never have been made. Each is taken as a monomer, though some, such as BH3 and many of Al's, dimerise. Formulas show which atoms are joined, and no multiple bonds.", "method": {"program": "PySCF 2.15.1, in Gaussian basis sets with density fitting. Elements beyond Kr have scalar-relativistic core potentials, and lighter ones no relativity.", "search": "The learned potential OrbMol-v2 searched each molecule's shapes, conformers and spins. It sought the path from random guesses with the bonds half made, and by drawing the free molecules together, and followed each saddle down on both sides. Isomers of one complex are taken to interconvert freely.", "structures": "The lowest few forms of each molecule and the lowest path's saddles were relaxed in ωB97X-D3(BJ), in def2-TZVP with def2-SVP on C and H. So were that path's intermediates, and the reactants' complex and the deepest one where the potential binds them by over 34 kJ/mol, in one whole spin. That functional also gave the harmonic vibrations (by finite differences), the dipoles, the Mayer bond orders and the Hirshfeld charges, whose free atoms are spherical, spin-restricted Hartree–Fock ones.", "energies": "Single points on those structures in def2-TZVPD, with no counterpoise correction. ωB97M-V is the main method, and each molecule has the spin that is lowest in it. Open shells are unrestricted, and so is a singlet saddle, pair's complex or molecule with a partly filled d shell, where ωB97X-D3(BJ) finds that lower. Those states were tested for stability only in that functional, from which the others start. The d⁰ molecules of Cr, Ru and Os were tested too, unless a doubt says otherwise, but are taken as open shells only where all four functionals prefer that by 8 kJ/mol or more, since exact exchange favours it. Other singlet molecules are restricted and untested. r²SCAN has no exact exchange, and usually puts barriers too low. Spin–orbit coupling is left out, but for the levels of free O, OH and halogen atoms, which are from separate first-order PBE0 runs in our DFT code.", "CCSD(T)": "On restricted Hartree–Fock orbitals with a frozen core, in def2-TZVPP, plus MP2's change on going to def2-QZVPP. It isn't extrapolated to a complete basis. Transition metals' outer s and p shells, and the d shells of Ga to Br and In to I, are correlated in these valence bases with no counterpoise correction, which overbinds their saddles and complexes (by up to 26 kJ/mol, or 39%, in a few tests in MP2).", "thermal_terms": "Ideal gases at 1 bar, of rigid rotors with unscaled harmonic vibrations, each in one conformer. The entropy of modes under about 100 cm⁻¹ is damped by Grimme's formula. All the methods share these terms.", "rates": "Transition-state theory from the free reactants over each saddle, with Eckart's tunnelling. That is in series with their meeting, as hard spheres 5 Å across, and with the products' parting, by detailed balance with such a meeting (or for a single product, with its falling apart at kT/h). They're forward rates, in the limit of high pressure, with any complex in a steady state. An error of 10 kJ/mol changes one eightfold at 300 °C. The shared entropies' error can be tenfold too, and isn't in the spread."}, "known_errors": ["Against measurements on small molecules, ωB97M-V missed three of our five marks. Its reaction enthalpies are off by 7 kJ/mol on average (8%) in 27 cases with no transition metal, which passed, and by 20 (24%) in 14 with one, which missed. Its 16 rates of abstraction are off threefold on average, which passed. Its 12 other rates are off twentyfold, and their changes between like cases by 106%, which missed. The worst are its only two of transition metals: Ti(NMe2)4 with NH3 is ten million times too slow, for no known reason, and Fe(CO)4 with H2, which changes spin, 20,000 times too fast. Its 20 activation energies are off by 7 kJ/mol (42%), which missed. In that order CCSD(T), which lacks that Ti case, is off by 6%, 16%, elevenfold, eightfold and 21%. Four more cases have no calculated rate. Nearly all the rates are of silanes and germanes, and none is of Mo, W, Ru, Rh or Ir, nor of an exchange between centres, a silylation, an addition to an oxo or a transfer of O.", "In 47 random cases with a rate, most of them small, a separate search from other random starts gave one over ten times higher in 1 (2%), by 300,000 times, and over ten times lower in 2.", "DFT refines only the potential's lowest saddle for a stage, unless that fails. "], "molecules": {"Zn(C2H5)2": {"spin": "singlet", "reacting_bonds": ["Zn–C 1.96 Å, order 0.97"], "charges_e": ["Zn +0.48"], "dipole_D": 0.13, "symmetry_number": 2}, "SiH2Cl2": {"spin": "singlet", "reacting_bonds": ["H–Si 1.47 Å, order 0.94"], "dipole_D": 1.23, "symmetry_number": 2}, "Zn(SiHCl2)(C2H5)": {"spin": "singlet", "reacting_bonds": ["Zn–Si 2.36 Å, order 0.86"], "charges_e": ["Zn +0.43"], "dipole_D": 2.64, "symmetry_number": 1}, "C2H6": {"spin": "singlet", "reacting_bonds": ["H–C 1.10 Å, order 0.98"], "dipole_D": 0.0, "symmetry_number": 6}}, "reaction_enthalpy_at_298_K_kJ_mol": {"ωB97M-V": -49.2, "PW6B95-D3(BJ)": -56.1, "PBE0-D3(BJ)": -57.3, "r²SCAN-D4": -50.8, "CCSD(T)": -40.2, "range": "17.1 kJ/mol, 34% of their mean size", "signs": "agree"}, "of_which_zero_point_kJ_mol": 6.8, "reaction_entropy_at_298_K_J_mol_K": -5.9, "ωB97M-V_reaction_free_energy_at_1_bar_kJ_mol": {"100 °C": -46.6, "200 °C": -45.4, "300 °C": -44.0, "400 °C": -42.6}, "paths": [{"whole_spin": "singlet", "tries": 176, "path": "The lowest found. A lower one may exist.", "stages": [{"saddle_between": "the reactants' complex and the products' complex, by descents on the potential, whose saddle is like this one", "imaginary_mode_cm-1": "1421i", "enthalpy_over_the_free_reactants_at_298_K_kJ_mol": {"ωB97M-V": 152.6, "PW6B95-D3(BJ)": 140.3, "PBE0-D3(BJ)": 129.4, "r²SCAN-D4": 128.2, "CCSD(T)": 152.7, "range": "24.5 kJ/mol, 17% of their mean size", "signs": "agree"}, "of_which_zero_point_kJ_mol": -6.0, "entropy_at_298_K_J_mol_K": -164.6, "parting": ["Zn–C 2.14 Å, order 0.57", "H–Si 1.88 Å, order 0.54"], "forming": ["Zn–Si 2.96 Å, order 0.00", "H–C 1.44 Å, order 0.32"], "other_bonds_between_the_two": ["Zn–Cl 2.51 Å, order 0.37", "Zn–H 1.89 Å, order 0.16"], "charge_on_the_first_reactants_atoms_e": 0.19, "structure_Å": "Zn 0.00 0.00 0.00; C -0.46 -1.90 0.11; H -0.72 -2.24 -0.91; H -1.39 -2.00 0.70; C 0.66 -2.76 0.70; H 0.38 -3.82 0.74; H 1.59 -2.68 0.11; H 0.91 -2.45 1.73; C -0.54 1.96 -0.65; H -0.81 2.13 -1.70; H -1.50 1.65 -0.17; C -0.01 3.22 0.02; H 1.01 3.45 -0.33; H -0.63 4.11 -0.19; H 0.05 3.11 1.12; Cl 2.15 0.59 1.16; Si 2.58 1.11 -0.93; H 0.73 1.41 -1.03; H 3.79 1.96 -0.72; Cl 3.37 -0.65 -1.70"}]}], "rates": {"°C": [100, 200, 300, 400], "log10_rate_constant_cm3_per_molecule_and_s": {"ωB97M-V": [-35.8, -31.5, -28.6, -26.6], "PW6B95-D3(BJ)": [-34.0, -30.1, -27.5, -25.6], "PBE0-D3(BJ)": [-32.5, -28.9, -26.5, -24.8], "r²SCAN-D4": [-32.4, -28.8, -26.4, -24.7], "CCSD(T)": [-35.8, -31.5, -28.6, -26.6], "range": [3.4, 2.7, 2.2, 1.9]}, "ωB97M-V_log10_chance_per_collision": [-26.2, -22.0, -19.2, -17.2], "ωB97M-V_limited_at_300_°C_by": "a saddle", "ωB97M-V_tunnelling_factor_at_the_highest_saddle": [5.5, 2.5, 1.8, 1.5]}, "run_times": ["search over shapes, conformers and spins, with the learned potential OrbMol-v2, 4 runs (5 to 15 atoms): 12 to 30 s each on 4 vCPUs (AMD EPYC, Intel Xeon).", "ωB97X-D3(BJ) relaxations and vibrations, and single points in four functionals, in PySCF, 2 runs (12 to 15 atoms): 303 to 527 s each on 8 vCPUs (AMD EPYC).", "ωB97X-D3(BJ) relaxations and vibrations, and single points in four functionals, in PySCF, 2 runs (5 to 8 atoms): 34 to 66 s each on 4 vCPUs (AMD EPYC).", "search for a reaction's path, with the learned potential OrbMol-v2, 2 runs (20 atoms): 603 to 745 s each on 16 vCPUs (AMD EPYC).", "ωB97X-D3(BJ) saddle search and vibrations, and single points in four functionals, in PySCF (20 atoms): 1,385 s on 8 vCPUs (AMD EPYC).", "CCSD(T) in a triple-zeta basis, and MP2 in that and a quadruple-zeta one, in PySCF (20 atoms): 8,071 s on 32 vCPUs (AMD EPYC).", "CCSD(T) in a triple-zeta basis, and MP2 in that and a quadruple-zeta one, in PySCF, 2 runs (12 to 15 atoms): 1,568 to 2,453 s each on 16 vCPUs (AMD EPYC).", "CCSD(T) in a triple-zeta basis, and MP2 in that and a quadruple-zeta one, in PySCF, 2 runs (5 to 8 atoms): 32 to 63 s each on 4 vCPUs (AMD EPYC, Intel Xeon)."]}